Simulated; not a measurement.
{"series": "Paramagnetic pairs with As on a site of C in diamond, at the charge +1", "what_changes": "its partner (a small v is a vacancy)", "about": "These values are gathered from the members' own records, and the series may have further members that aren't given here. A pair of members is compared in the methods that have both. The methods disagree on it if two put it in opposite orders, each by more than any stated margin, and it's otherwise too close to tell if one is within that margin. Signs are counted likewise. A percentage is null where the mean size is within the margin. Agreement between methods doesn't show that they're right.", "quantities": [{"quantity": "the principal hyperfine coupling of ¹³C, for the shell and along the axis where it's largest in HSE06, in MHz", "methods_and_checks": ["These are calculated by DFT in VASP, in HSE06, a dielectric-dependent PBE0, r²SCAN and PBEsol, all at HSE06's static structure, with no spin–orbit coupling. Even in the hybrids, a small isotropic part can be off by tens of per cent or more for that reason, as each record's tests on radicals show. Each cell has one k-point. For the same spin density a coupling goes as 1/S. Against measured couplings, HSE06's median error in size was 7% for nuclei other than transition-metal guests' own, which passed our check, and 39% for those, which missed it: d³ and d⁵ ions were too small, and the d⁷ and d⁸ ions of Co, Ni and Cu too large."], "members": [{"member": "N_C, S = 1/2", "HSE06": 313.0, "DD-PBE0": 297.0, "r²SCAN": 360.0, "PBEsol": 246.0}, {"member": "v_C, S = 1", "HSE06": 53.3, "DD-PBE0": 49.2, "r²SCAN": 51.5, "PBEsol": 38.1}], "agreement": {"margin": 1.0, "all methods": {"on_each_member's_sign": {"agree": 2, "disagree": 0}, "on_each_pair's_order": {"agree": 1, "disagree": 0}}, "DD-PBE0 against HSE06": {"on_each_member's_sign": {"agree": 2, "disagree": 0}, "on_each_pair's_order": {"agree": 1, "disagree": 0}, "mean_difference": -10.0, "mean_absolute_difference_as_percent_of_the_mean_size": 5.5, "mean_absolute_difference_in_changes_between_members_as_percent_of_their_mean_size": 4.6}, "r²SCAN against HSE06": {"on_each_member's_sign": {"agree": 2, "disagree": 0}, "on_each_pair's_order": {"agree": 1, "disagree": 0}, "mean_difference": 22.6, "mean_absolute_difference_as_percent_of_the_mean_size": 13.3, "mean_absolute_difference_in_changes_between_members_as_percent_of_their_mean_size": 18.8}, "PBEsol against HSE06": {"on_each_member's_sign": {"agree": 2, "disagree": 0}, "on_each_pair's_order": {"agree": 1, "disagree": 0}, "mean_difference": -41.1, "mean_absolute_difference_as_percent_of_the_mean_size": 22.4, "mean_absolute_difference_in_changes_between_members_as_percent_of_their_mean_size": 19.9}}}]}